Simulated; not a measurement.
{"material": "Pm-3m ZrRh₃(111) on C2/c Ta₂O₅(100)", "family": "metals on semiconductors and insulators", "design": {"substrate": "Ta2O5", "film": "ZrRh3", "fit": 1}, "method": "One abrupt interface between two stoichiometric slabs in vacuum, at 0 K, with the film strained to the substrate. Indices are on the axes of each space group's standard setting. Each crystal was relaxed beforehand in r²SCAN+rVV10 in VASP. The learned potential PET-MAD ranked its faces and endings, and with D3 chose the arrangement, and but for magnetic metals and some other magnets set the film's thinning and inner displacements and each slab's far face, which DFT holds as they are. r²SCAN+rVV10 in our DFT code (PAW, 480 eV, dipole correction) relaxed up to 6 Å on each side of the interface, and the same atoms of each slab alone, for up to three pairs of endings. The values are those of the pair with the highest work of separation less the cost of its two cuts, which is the potential's less what the bare slabs gain in DFT. Band edges are those of the unstrained bulk crystals in HSE06, plus any spin–orbit shift from r²SCAN in VASP, lined up by the atoms' potentials in each slab's middle, and followed to the interface along any field there.", "check_against_measurements": {"summary": "The barriers were compared with published measurements on 249 pairs, whatever face was measured and with a pair's two barriers related by its measured gap, and were 0.45 eV off for electrons and 0.53 for holes (root mean square), with the largest misses on wide gaps. Their differences between two substrates under one metal beat predicting none, though for electrons only narrowly without the gaps of over 5 eV, but those between two metals on one substrate didn't: they were 0.44 eV off against 0.38, though 70% of those measured at 0.2 eV or more had the right sign. The works were compared with those of 62 pairs, mostly from liquid drops on ceramics or glass and then raised by 28% (the median by which the solid metals' calculated surface energies exceed their liquids' measured surface tensions), and were 0.76 J/m² too high on average, most of all on nitrides, SiC and diamond, and their differences were worse than predicting none (1.04 against 0.54 J/m²). The dipole is unchecked. Where two metals' barriers were calculated to differ by 0.65 eV or more, the measured difference was typically a third of that, so a ranking of metals is the calculation's, and may not hold in real contacts. The 25 electron barriers that were calculated at 0.6 eV or less, with 1.5 eV or more for holes, were 0.5 eV too low on average. About a fifth of the library was added after this comparison: most of its magnets, ordered alloys and semimetals, every crystal of over 24 atoms, and those with Pr, Nd or a noble gas. Eleven electron barriers with those metals, seven of them Cr's, were then 0.77 eV off, or 0.43 without Cr on BN, which was 2.2 eV too low. Three more were stopped unfinished.", "properties": {"electron barrier": {"bar": "missed, with an error in a change of substrate of 0.63 eV, against a bar of 0.40 and 1.31 for predicting no change", "least_change_taken_as_resolved": "0.65 eV"}, "hole barrier": {"bar": "missed, with an error in a change of substrate of 0.80 eV, against a bar of 0.40 and 1.71 for predicting no change", "least_change_taken_as_resolved": "0.8 eV"}}, "failed": {"a barrier's change between two metals on one substrate": "an error of 0.44 eV, against a bar of 0.40 and 0.38 for predicting no change", "work of separation": "an error in a change of 1.04 J/m², against a bar of 0.45 and 0.54 for predicting no change"}}, "known_limit": "Against measurements of liquid metals on crystals with a gap, this method's works of separation did worse than predicting no change. They are those of ideal, clean faces, and can be many times the measured ones, above all on diamond, SiC and nitrides. Our DFT code often warns that a k-mesh, which is shifted off Γ, lacks the crystal's symmetry. For 107 bulk crystals with that warning, the HSE06 gaps were within 0.1 eV of VASP's. Its effect on the slabs is untested.", "warnings": ["This is the B form of Ta₂O₅, which is made under pressure, and not the form of usual films.", "Nothing tests how far the two crystals would react in time, or whether this interface could be grown. Other faces, endings or oxygen contents can give very different values."], "substrate": {"formula": "Ta2O5", "space_group": "C2/c", "lattice_lengths_A": [12.798, 4.838, 5.511], "face": "(100)", "cells_in_the_ending": 1, "outer_planes_before_relaxing": "O₂, Ta₂ at 0.8 Å, O₂ at 1.2 Å, O₂ at 2.5 Å", "on_the_relaxed_bare_face": "each element's outermost atom lies at a depth of 0.0 Å for O and 0.8 Å for Ta", "hse06_gap_eV": 4.69, "r2scan_rvv10_gap_without_spin_orbit_coupling_eV": 3.68, "spin_orbit_coupling_included": true, "bare_ionisation_energy_eV": 8.87, "bare_electron_affinity_eV": 4.18}, "film": {"formula": "ZrRh3", "space_group": "Pm-3m", "lattice_lengths_A": [3.922, 3.922, 3.922], "face": "(111)", "cells_in_the_ending": 1, "outer_planes_before_relaxing": "ZrRh₃, ZrRh₃ at 2.3 Å", "on_the_relaxed_bare_face": "each element's outermost atom lies at a depth of 0.0 Å for Rh and 0.0 Å for Zr", "note": "The lattice lengths are the unstrained crystal's, and the bare levels the strained film's.", "bare_work_function_eV": 4.52}, "fit": "2 cells of ZrRh₃(111) on 2 of Ta₂O₅(100), with [10-1] along [001], in 53.3 Å² and 132 atoms; the film is strained by +0.7% and −0.6% in the plane and +0.2% along its normal", "values": {"electron_barrier_eV": 1.01, "hole_barrier_eV": 3.68, "work_of_separation_J_per_m2": 1.92, "shortest_distance_across_A": 2.08, "interface_dipole_eV": -0.67}, "standard_errors": {}, "definitions": {"electron_barrier_eV": "The substrate's conduction edge less the Fermi level.", "hole_barrier_eV": "The Fermi level less the substrate's valence edge.", "work_of_separation_J_per_m2": "The energy to part the interface into two relaxed slabs, with the film still strained.", "shortest_distance_across_A": "The shortest distance between an atom of the substrate and one of the film.", "interface_dipole_eV": "How far joining raises the film's levels against the substrate's, from where a common vacuum level puts them."}, "search": ["the learned potential PET-MAD, with D3's dispersion, relaxed 32 placings, and has a work of separation of 1.98 J/m² for this one", "Ta₂O₅ ends, before relaxing and in one cell of its face, in O₂, Ta₂ at 0.8 Å, O₂ at 1.2 Å, O₂ at 2.5 Å", "ZrRh₃ ends, before relaxing and in one cell of its face, in ZrRh₃, ZrRh₃ at 2.3 Å"], "other_endings": [], "bonding": "shortest distance across 2.08 Å (Zr–O, the film's atom first); contacts within 1.17 times their covalent radii and 0.7 Å of both atoms' shortest: Zr–O 3.8 per nm² at 2.08–2.09 Å, Rh–O 5.6 per nm² at 2.09–2.29 Å, Rh–Ta 5.6 per nm² at 2.70–3.19 Å", "structure": {"cell_A": [[0.0, 5.511, 0.0], [-9.676, 0.0, 0.0], [0.0, 0.0, 44.8]], "symbols": "O O Ta Ta O O O O O O Ta Ta O O O O Ta Ta O O O O O O Ta Ta O O O O Ta Ta O O O O O O Ta Ta O O O O Ta Ta O O O O O O Ta Ta O O O O Ta Ta O O O O O O Ta Ta O O O O Ta Ta O O O O O O Ta Ta O O Zr Rh Rh Rh Zr Rh Rh Rh Zr Rh Rh Rh Zr Rh Rh Rh Zr Rh Rh Rh Zr Rh Rh Rh Zr Rh Rh Rh Zr Rh Rh Rh Zr Rh Rh Rh Zr Rh Rh Rh Zr Rh Rh Rh Zr Rh Rh Rh", "substrate_atoms": 84, "positions_from_the_learned_potential_A": [[-4.7, 5.14, 7.03], [-0.15, 2.39, 7.03], [-3.76, 3.65, 7.84], [-1.08, 0.89, 7.83], [-2.57, 2.12, 7.84], [-2.28, 4.88, 7.84], [-0.5, 0.99, 9.63], [-4.35, 3.74, 9.63], [-2.14, 2.86, 10.97], [-2.7, 0.11, 10.97], [-1.19, 1.34, 11.36], [-3.64, 4.09, 11.36], [-0.35, 5.05, 12.18], [-4.49, 2.29, 12.18], [-2.07, 1.22, 13.28], [-2.77, 3.98, 13.28], [-1.23, 4.94, 14.1], [-3.61, 2.19, 14.1], [-0.27, 3.41, 14.48], [-4.56, 0.66, 14.48], [-2.88, 2.55, 15.83], [-1.96, 5.3, 15.83], [-4.56, 4.44, 17.17], [-0.27, 1.68, 17.17], [-3.61, 2.91, 17.56], [-1.23, 0.15, 17.56], [-2.77, 1.12, 18.38], [-2.07, 3.88, 18.38], [-4.48, 2.82, 19.51], [-0.36, 0.06, 19.51], [-3.63, 0.97, 20.2], [-1.22, 3.72, 20.22], [-2.71, 4.97, 20.72], [-2.13, 2.21, 20.72], [-0.4, 4.1, 21.95], [-4.46, 1.4, 21.92], [-2.09, 0.5, 23.39], [-2.73, 3.24, 23.47], [-1.19, 4.34, 23.6], [-3.65, 1.56, 23.56], [-0.38, 2.73, 24.51], [-4.44, 5.5, 24.45], [-9.54, 5.14, 7.03], [-4.99, 2.39, 7.03], [-8.6, 3.65, 7.84], [-5.92, 0.89, 7.83], [-7.41, 2.12, 7.84], [-7.12, 4.88, 7.84], [-5.33, 0.99, 9.63], [-9.18, 3.74, 9.63], [-6.98, 2.86, 10.97], [-7.54, 0.11, 10.97], [-6.03, 1.34, 11.36], [-8.48, 4.09, 11.36], [-5.19, 5.05, 12.18], [-9.33, 2.29, 12.18], [-6.91, 1.22, 13.28], [-7.6, 3.98, 13.28], [-6.07, 4.94, 14.1], [-8.44, 2.19, 14.1], [-5.11, 3.41, 14.48], [-9.4, 0.66, 14.48], [-7.72, 2.55, 15.83], [-6.8, 5.3, 15.83], [-9.4, 4.44, 17.17], [-5.11, 1.68, 17.17], [-8.44, 2.91, 17.56], [-6.07, 0.15, 17.56], [-7.6, 1.12, 18.38], [-6.91, 3.88, 18.38], [-9.34, 2.78, 19.49], [-5.18, 0.03, 19.5], [-8.47, 0.99, 20.29], [-6.02, 3.76, 20.37], [-7.55, 4.97, 20.67], [-6.98, 2.23, 20.7], [-5.5, 4.18, 22.18], [-9.07, 1.32, 22.12], [-7.02, 0.48, 24.18], [-7.53, 3.21, 23.69], [-5.99, 4.35, 24.06], [-8.56, 1.65, 23.9], [-5.0, 2.63, 24.53], [-9.53, 5.4, 24.55], [-7.96, 2.38, 37.75], [-5.55, 3.77, 37.77], [-7.95, 5.14, 37.77], [-5.55, 1.0, 37.77], [-6.37, 5.14, 35.57], [-8.78, 3.76, 35.57], [-6.37, 2.39, 35.57], [-8.78, 1.01, 35.57], [-4.76, 2.39, 33.31], [-7.18, 1.01, 33.31], [-4.76, 5.14, 33.31], [-7.18, 3.76, 33.31], [-8.0, 2.39, 31.08], [-5.58, 3.76, 31.04], [-7.99, 5.14, 31.05], [-5.58, 1.0, 31.04], [-6.4, 5.12, 28.74], [-8.83, 3.75, 28.83], [-6.41, 2.36, 28.79], [-8.81, 1.02, 28.79], [-9.6, 5.18, 26.62], [-7.19, 0.98, 26.48], [-4.66, 5.14, 26.54], [-7.2, 3.71, 26.57], [-3.13, 5.14, 37.75], [-0.71, 1.02, 37.77], [-3.11, 2.39, 37.77], [-0.71, 3.76, 37.77], [-1.53, 2.39, 35.57], [-3.94, 1.0, 35.57], [-1.53, 5.14, 35.57], [-3.94, 3.77, 35.57], [-9.6, 5.14, 33.31], [-2.34, 3.76, 33.31], [-9.6, 2.39, 33.31], [-2.34, 1.01, 33.31], [-3.16, 5.15, 31.08], [-0.73, 1.01, 31.05], [-3.16, 2.39, 31.06], [-0.74, 3.77, 31.06], [-1.57, 2.38, 28.8], [-3.98, 1.01, 28.82], [-1.56, 5.14, 28.82], [-4.0, 3.78, 28.8], [-4.82, 2.41, 26.62], [-2.32, 3.77, 26.6], [-9.6, 2.43, 26.57], [-2.38, 1.06, 26.61]], "relaxed_positions_A": [[-4.7, 5.14, 7.03], [-0.15, 2.39, 7.03], [-3.76, 3.65, 7.84], [-1.08, 0.89, 7.83], [-2.57, 2.12, 7.84], [-2.28, 4.88, 7.84], [-0.5, 0.99, 9.63], [-4.35, 3.74, 9.63], [-2.14, 2.86, 10.97], [-2.7, 0.11, 10.97], [-1.19, 1.34, 11.36], [-3.64, 4.09, 11.36], [-0.35, 5.05, 12.18], [-4.49, 2.29, 12.18], [-2.07, 1.22, 13.28], [-2.77, 3.98, 13.28], [-1.23, 4.94, 14.1], [-3.61, 2.19, 14.1], [-0.27, 3.41, 14.48], [-4.56, 0.66, 14.48], [-2.88, 2.55, 15.83], [-1.96, 5.3, 15.83], [-4.56, 4.44, 17.17], [-0.27, 1.68, 17.17], [-3.61, 2.91, 17.56], [-1.23, 0.15, 17.56], [-2.77, 1.12, 18.38], [-2.07, 3.88, 18.38], [-4.48, 2.82, 19.5], [-0.35, 0.06, 19.48], [-3.64, 1.01, 20.25], [-1.2, 3.76, 20.25], [-2.7, 5.0, 20.7], [-2.13, 2.24, 20.7], [-0.43, 4.09, 21.98], [-4.42, 1.4, 21.96], [-2.08, 0.52, 23.41], [-2.72, 3.26, 23.56], [-1.19, 4.37, 23.66], [-3.64, 1.58, 23.64], [-0.33, 2.72, 24.49], [-4.47, 5.46, 24.39], [-9.54, 5.14, 7.03], [-4.99, 2.39, 7.03], [-8.6, 3.65, 7.84], [-5.92, 0.89, 7.83], [-7.41, 2.12, 7.84], [-7.12, 4.88, 7.84], [-5.33, 0.99, 9.63], [-9.18, 3.74, 9.63], [-6.98, 2.86, 10.97], [-7.54, 0.11, 10.97], [-6.03, 1.34, 11.36], [-8.48, 4.09, 11.36], [-5.19, 5.05, 12.18], [-9.33, 2.29, 12.18], [-6.91, 1.22, 13.28], [-7.6, 3.98, 13.28], [-6.07, 4.94, 14.1], [-8.44, 2.19, 14.1], [-5.11, 3.41, 14.48], [-9.4, 0.66, 14.48], [-7.72, 2.55, 15.83], [-6.8, 5.3, 15.83], [-9.4, 4.44, 17.17], [-5.11, 1.68, 17.17], [-8.44, 2.91, 17.56], [-6.07, 0.15, 17.56], [-7.6, 1.12, 18.38], [-6.91, 3.88, 18.38], [-9.34, 2.8, 19.48], [-5.18, 0.04, 19.5], [-8.46, 1.02, 20.28], [-5.99, 3.79, 20.43], [-7.54, 4.99, 20.67], [-6.98, 2.24, 20.7], [-5.47, 4.14, 22.18], [-9.14, 1.29, 22.06], [-7.03, 0.54, 24.2], [-7.55, 3.23, 23.52], [-6.06, 4.36, 24.17], [-8.54, 1.69, 23.8], [-5.05, 2.62, 24.53], [-9.5, 5.44, 24.56], [-7.96, 2.46, 37.74], [-5.55, 3.84, 37.76], [-7.95, 5.21, 37.77], [-5.55, 1.07, 37.76], [-6.36, 5.21, 35.56], [-8.77, 3.83, 35.57], [-6.37, 2.46, 35.56], [-8.78, 1.08, 35.57], [-4.76, 2.46, 33.31], [-7.18, 1.08, 33.31], [-4.76, 5.21, 33.31], [-7.18, 3.84, 33.31], [-7.99, 2.45, 31.08], [-5.58, 3.83, 31.03], [-7.98, 5.21, 31.04], [-5.57, 1.06, 31.02], [-6.4, 5.19, 28.74], [-8.84, 3.83, 28.83], [-6.41, 2.43, 28.78], [-8.8, 1.1, 28.78], [-9.58, 5.27, 26.63], [-7.16, 1.05, 26.43], [-4.66, 5.2, 26.5], [-7.2, 3.79, 26.55], [-3.12, 5.21, 37.74], [-0.71, 1.09, 37.76], [-3.11, 2.46, 37.77], [-0.71, 3.83, 37.76], [-1.52, 2.46, 35.56], [-3.94, 1.08, 35.57], [-1.53, 5.21, 35.56], [-3.94, 3.84, 35.57], [-9.59, 5.21, 33.31], [-2.34, 3.84, 33.31], [-9.6, 2.46, 33.31], [-2.34, 1.08, 33.31], [-3.16, 5.21, 31.07], [-0.74, 1.08, 31.04], [-3.15, 2.46, 31.06], [-0.74, 3.84, 31.06], [-1.56, 2.45, 28.78], [-3.97, 1.08, 28.8], [-1.57, 5.2, 28.8], [-3.99, 3.83, 28.8], [-4.83, 2.49, 26.61], [-2.33, 3.86, 26.56], [-9.6, 2.52, 26.54], [-2.4, 1.16, 26.55]], "largest_force_eV_per_A": 0.057}, "run_times": ["structure search with the learned potential PET-MAD and D3 (132 atoms): 980 s on 16 vCPUs (AMD EPYC).", "r²SCAN+rVV10 potentials and edges of a bulk crystal in our DFT code (14 atoms): 9 s on 16 vCPUs (Intel Xeon).", "HSE06 band edges of a bulk crystal in our DFT code (14 atoms): 10 s on 16 vCPUs (AMD EPYC).", "r²SCAN+rVV10 relaxation of a slab in our DFT code, 3 runs (48 to 132 atoms): 54 to 659 s each on 16 vCPUs (AMD EPYC).", "r²SCAN+rVV10 single point of a slab in our DFT code, 3 runs (48 to 132 atoms): 43 to 266 s each on 16 vCPUs (AMD EPYC)."]}